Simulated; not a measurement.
{"material": "P6₃/mmc WS₂(0001) on P-62m SrP(10-10)", "family": "junctions of semiconductors and insulators", "design": {"substrate": "SrP", "film": "WS2", "fit": 1}, "method": "One abrupt interface between two stoichiometric slabs in vacuum, at 0 K, with the film strained to the substrate. Indices are on the axes of each space group's standard setting. Each crystal was relaxed beforehand in r²SCAN+rVV10 in VASP. The learned potential PET-MAD ranked its faces and endings, and with D3 chose the arrangement, and but for magnetic metals and some other magnets set the film's thinning and inner displacements and each slab's far face, which DFT holds as they are. r²SCAN+rVV10 in our DFT code (PAW, 480 eV, dipole correction) relaxed up to 6 Å on each side of the interface, and the same atoms of each slab alone, for up to three pairs of endings. The values are those of the pair with the highest work of separation less the cost of its two cuts, which is the potential's less what the bare slabs gain in DFT. Band edges are those of the unstrained bulk crystals in HSE06, plus any spin–orbit shift from r²SCAN in VASP, lined up by the atoms' potentials in each slab's middle, and followed to the interface along any field there.", "check_against_measurements": {"summary": "The valence offsets were compared with published measurements on 103 pairs, whatever face was measured, and the conduction offsets on 40, many of them derived from measured gaps. They were 0.91 and 0.93 eV off (root mean square). Half of the valence offsets were within 0.38 eV, but 19 missed by over 1 eV, and the worst by 3.9 eV. Sorted afterwards, those with a face that is said to be made neutral by a partly filled plane, or with a warning of a field, did no better than predicting no change, and those with a gap of over 6 eV were about 1.2 eV off. The work and the dipole are unchecked. About a fifth of the library was added after this comparison: most of its magnets, ordered alloys and semimetals, every crystal of over 24 atoms, and those with Pr, Nd or a noble gas.", "properties": {"valence offset": {"bar": "missed, with a mean error in a change of 0.92 eV, against a bar of 0.35 and 1.76 for predicting no change", "least_change_taken_as_resolved": "0.95 eV"}, "conduction offset": {"bar": "missed, with a mean error in a change of 0.70 eV, against a bar of 0.35 and 1.42 for predicting no change", "least_change_taken_as_resolved": "0.95 eV"}}}, "warnings": ["Nothing tests how far the two crystals would react in time, or whether this interface could be grown. Other faces, endings or oxygen contents can give very different values."], "caution": "Some of these results are doubtful; see the notes after them.", "substrate": {"formula": "SrP", "space_group": "P-62m", "lattice_lengths_A": [8.055, 8.055, 6.027], "face": "(10-10)", "cells_in_the_ending": 1, "outer_planes_before_relaxing": "SrP₂, Sr at 0.4 Å, Sr₂P₂ at 2.5 Å", "on_the_relaxed_bare_face": "each element's outermost atom lies at a depth of 0.0 Å for Sr and 0.2 Å for P", "hse06_gap_eV": 1.14, "r2scan_rvv10_gap_without_spin_orbit_coupling_eV": 0.73, "spin_orbit_coupling_included": true, "bare_ionisation_energy_eV": 3.21, "bare_electron_affinity_eV": 2.07}, "film": {"formula": "WS2", "space_group": "P6_3/mmc", "lattice_lengths_A": [3.167, 3.167, 12.419], "face": "(0001)", "cells_in_the_ending": 1, "outer_planes_before_relaxing": "S, W at 1.6 Å", "on_the_relaxed_bare_face": "each element's outermost atom lies at a depth of 0.0 Å for S and 1.6 Å for W", "note": "The lattice lengths are the unstrained crystal's, and the bare levels the strained film's.", "hse06_gap_eV": 1.5, "r2scan_rvv10_gap_without_spin_orbit_coupling_eV": 1.11, "spin_orbit_coupling_included": true, "bare_ionisation_energy_eV": 5.25, "bare_electron_affinity_eV": 3.75}, "fit": "12 cells of WS₂(0001) on 2 of SrP(10-10), with [11-20] along [0001], in 97.1 Å² and 240 atoms; the film is strained by −2.1% and −4.9% in the plane and +2.3% along its normal", "values": {"valence_offset_eV": -0.37, "conduction_offset_eV": -0.01, "work_of_separation_J_per_m2": 0.7, "shortest_distance_across_A": 2.97, "interface_dipole_eV": 1.67, "alignment": "between types I and II, as the two conduction edges are nearly level"}, "standard_errors": {}, "definitions": {"valence_offset_eV": "The film's valence edge less the substrate's.", "conduction_offset_eV": "The film's conduction edge less the substrate's.", "work_of_separation_J_per_m2": "The energy to part the interface into two relaxed slabs, with the film still strained.", "shortest_distance_across_A": "The shortest distance between an atom of the substrate and one of the film.", "interface_dipole_eV": "How far joining raises the film's levels against the substrate's, from where a common vacuum level puts them."}, "search": ["the learned potential PET-MAD, with D3's dispersion, relaxed 32 placings, and has a work of separation of 1.02 J/m² for this one", "SrP ends, before relaxing and in one cell of its face, in SrP₂, Sr at 0.4 Å, Sr₂P₂ at 2.5 Å", "WS₂ ends, before relaxing and in one cell of its face, in S, W at 1.6 Å"], "other_endings": [], "bonding": "shortest distance across 2.97 Å (S–Sr, the film's atom first); contacts within 1.17 times their covalent radii and 0.7 Å of both atoms' shortest: S–Sr 12.4 per nm² at 2.97–3.46 Å", "structure": {"cell_A": [[6.027, 0.0, 0.0], [0.0, 16.109, 0.0], [0.0, 0.0, 64.0]], "symbols": "Sr P P Sr Sr Sr P P Sr P P Sr Sr P P Sr Sr Sr P P Sr P P Sr Sr P P Sr Sr Sr P P Sr P P Sr Sr P P Sr Sr Sr P P Sr P P Sr Sr P P Sr Sr Sr P P Sr P P Sr Sr P P Sr Sr Sr P P Sr P P Sr Sr P P Sr Sr Sr P P Sr P P Sr Sr P P Sr Sr Sr P P Sr P P Sr S W S S W S S W S S W S S W S S W S S W S S W S S W S S W S S W S S W S S W S S W S S W S S W S S W S S W S S W S S W S S W S S W S S W S S W S S W S S W S S W S S W S S W S S W S S W S S W S S W S S W S S W S S W S S W S S W S S W S S W S S W S S W S S W S S W S S W S S W S S W S S W S", "substrate_atoms": 96, "positions_from_the_learned_potential_A": [[3.01, 5.83, 6.78], [4.91, 8.03, 6.97], [1.12, 8.03, 6.97], [0.0, 2.64, 7.06], [6.02, 6.46, 9.25], [3.01, 1.12, 9.17], [4.15, 4.02, 9.09], [1.88, 4.03, 9.09], [0.0, 2.8, 11.31], [4.87, 0.0, 11.51], [1.15, 0.0, 11.51], [3.01, 5.48, 11.7], [3.01, 1.45, 13.65], [4.87, 4.03, 13.84], [1.15, 4.03, 13.84], [0.0, 6.83, 14.04], [0.0, 2.45, 16.16], [3.01, 5.15, 16.16], [4.14, 8.05, 16.16], [1.89, 8.05, 16.16], [0.0, 6.83, 18.29], [4.87, 4.03, 18.49], [1.15, 4.03, 18.49], [3.01, 1.45, 18.68], [3.01, 5.48, 20.62], [4.87, 8.05, 20.81], [1.15, 8.05, 20.81], [0.0, 2.8, 21.01], [0.0, 6.48, 23.14], [3.01, 1.12, 23.14], [4.14, 4.03, 23.14], [1.89, 4.03, 23.14], [0.0, 2.8, 25.26], [4.87, 0.0, 25.46], [1.15, 0.0, 25.46], [3.01, 5.48, 25.65], [3.01, 1.45, 27.6], [4.87, 4.03, 27.79], [1.15, 4.03, 27.79], [0.0, 6.82, 28.07], [6.03, 2.34, 29.95], [3.02, 5.2, 30.1], [4.14, 0.0, 30.19], [1.89, 0.01, 30.19], [0.0, 6.72, 32.52], [4.95, 4.02, 32.11], [1.07, 4.02, 32.09], [3.01, 1.73, 32.55], [3.01, 13.89, 6.78], [4.91, 16.09, 6.97], [1.12, 16.08, 6.97], [0.0, 10.7, 7.06], [6.02, 14.52, 9.25], [3.01, 9.17, 9.17], [4.15, 12.08, 9.09], [1.88, 12.08, 9.09], [0.0, 10.86, 11.31], [4.87, 8.05, 11.51], [1.15, 8.05, 11.51], [3.01, 13.53, 11.7], [3.01, 9.51, 13.65], [4.87, 12.08, 13.84], [1.15, 12.08, 13.84], [0.0, 14.88, 14.04], [0.0, 10.51, 16.16], [3.01, 13.21, 16.16], [4.14, 16.11, 16.16], [1.89, 16.11, 16.16], [0.0, 14.88, 18.29], [4.87, 12.08, 18.49], [1.15, 12.08, 18.49], [3.01, 9.51, 18.68], [3.01, 13.53, 20.62], [4.87, 16.11, 20.81], [1.15, 16.11, 20.81], [0.0, 10.86, 21.01], [0.0, 14.54, 23.14], [3.01, 9.18, 23.14], [4.14, 12.08, 23.14], [1.89, 12.08, 23.14], [0.0, 10.86, 25.26], [4.87, 8.05, 25.46], [1.15, 8.05, 25.46], [3.01, 13.53, 25.65], [3.01, 9.51, 27.6], [4.87, 12.08, 27.79], [1.15, 12.08, 27.79], [6.03, 14.87, 28.03], [0.0, 10.41, 30.0], [3.02, 13.28, 30.04], [4.15, 8.07, 30.27], [1.89, 8.08, 30.27], [0.0, 14.96, 32.47], [4.97, 12.25, 32.05], [1.07, 12.25, 32.04], [3.02, 9.99, 32.61], [1.54, 2.01, 57.22], [3.05, 2.92, 55.62], [1.54, 2.01, 54.02], [3.06, 2.94, 50.96], [1.55, 2.04, 49.36], [3.06, 2.94, 47.76], [1.55, 2.04, 44.6], [3.06, 2.95, 43.0], [1.55, 2.04, 41.4], [3.05, 2.97, 38.33], [1.53, 2.07, 36.73], [3.05, 3.01, 35.16], [3.05, 4.7, 57.22], [4.56, 5.6, 55.62], [3.05, 4.7, 54.02], [4.57, 5.63, 50.96], [3.06, 4.72, 49.36], [4.57, 5.63, 47.76], [3.06, 4.73, 44.6], [4.56, 5.63, 43.0], [3.06, 4.73, 41.4], [4.56, 5.65, 38.35], [3.05, 4.78, 36.74], [4.56, 5.67, 35.14], [4.56, 2.01, 57.22], [0.04, 2.92, 55.62], [4.56, 2.01, 54.02], [0.05, 2.94, 50.96], [4.57, 2.04, 49.36], [0.05, 2.94, 47.76], [4.56, 2.04, 44.6], [0.04, 2.95, 43.0], [4.56, 2.04, 41.4], [0.04, 2.96, 38.34], [4.56, 2.07, 36.73], [0.04, 2.97, 35.14], [0.04, 4.7, 57.22], [1.54, 5.6, 55.62], [0.04, 4.7, 54.02], [1.55, 5.63, 50.96], [0.05, 4.72, 49.36], [1.55, 5.63, 47.76], [0.04, 4.73, 44.6], [1.55, 5.63, 43.0], [0.04, 4.73, 41.4], [1.54, 5.65, 38.35], [0.04, 4.75, 36.74], [1.54, 5.67, 35.14], [1.54, 7.38, 57.22], [3.05, 8.29, 55.62], [1.54, 7.38, 54.02], [3.06, 8.31, 50.96], [1.55, 7.41, 49.36], [3.06, 8.31, 47.76], [1.55, 7.41, 44.6], [3.06, 8.32, 43.0], [1.55, 7.41, 41.4], [3.05, 8.34, 38.37], [1.54, 7.44, 36.76], [3.05, 8.33, 35.15], [3.05, 10.07, 57.22], [4.56, 10.97, 55.62], [3.05, 10.07, 54.02], [4.57, 11.0, 50.96], [3.06, 10.09, 49.36], [4.57, 11.0, 47.76], [3.06, 10.1, 44.6], [4.56, 11.0, 43.0], [3.06, 10.1, 41.4], [4.55, 11.04, 38.36], [3.05, 10.12, 36.77], [4.55, 11.01, 35.15], [4.56, 7.38, 57.22], [0.04, 8.29, 55.62], [4.56, 7.38, 54.02], [0.05, 8.31, 50.96], [4.57, 7.41, 49.36], [0.05, 8.31, 47.76], [4.56, 7.41, 44.6], [0.04, 8.32, 43.0], [4.56, 7.41, 41.4], [0.04, 8.35, 38.36], [4.56, 7.44, 36.76], [0.04, 8.35, 35.15], [0.04, 10.07, 57.22], [1.54, 10.97, 55.62], [0.04, 10.07, 54.02], [1.55, 11.0, 50.96], [0.05, 10.09, 49.36], [1.55, 11.0, 47.76], [0.04, 10.1, 44.6], [1.55, 11.0, 43.0], [0.04, 10.1, 41.4], [1.54, 11.04, 38.36], [0.03, 10.13, 36.76], [1.55, 11.02, 35.15], [1.54, 12.75, 57.22], [3.05, 13.66, 55.62], [1.54, 12.75, 54.02], [3.06, 13.68, 50.96], [1.55, 12.78, 49.36], [3.06, 13.68, 47.76], [1.55, 12.78, 44.6], [3.06, 13.69, 43.0], [1.55, 12.78, 41.4], [3.05, 13.73, 38.33], [1.55, 12.81, 36.73], [3.05, 13.7, 35.1], [3.05, 15.44, 57.22], [4.56, 0.23, 55.62], [3.05, 15.44, 54.02], [4.57, 0.26, 50.96], [3.06, 15.46, 49.36], [4.57, 0.26, 47.76], [3.06, 15.47, 44.6], [4.56, 0.26, 43.0], [3.06, 15.47, 41.4], [4.55, 0.28, 38.31], [3.05, 15.49, 36.7], [4.55, 0.3, 35.07], [4.56, 12.75, 57.22], [0.04, 13.66, 55.62], [4.56, 12.75, 54.02], [0.05, 13.68, 50.96], [4.57, 12.78, 49.36], [0.05, 13.68, 47.76], [4.56, 12.78, 44.6], [0.04, 13.69, 43.0], [4.56, 12.78, 41.4], [0.03, 13.73, 38.32], [4.54, 12.81, 36.73], [0.04, 13.69, 35.15], [0.04, 15.44, 57.22], [1.54, 0.23, 55.62], [0.04, 15.44, 54.02], [1.55, 0.26, 50.96], [0.05, 15.46, 49.36], [1.55, 0.26, 47.76], [0.04, 15.47, 44.6], [1.55, 0.26, 43.0], [0.04, 15.47, 41.4], [1.54, 0.28, 38.31], [0.03, 15.5, 36.71], [1.54, 0.29, 35.07]], "relaxed_positions_A": [[3.01, 5.83, 6.78], [4.91, 8.03, 6.97], [1.12, 8.03, 6.97], [0.0, 2.64, 7.06], [6.02, 6.46, 9.25], [3.01, 1.12, 9.17], [4.15, 4.02, 9.09], [1.88, 4.03, 9.09], [0.0, 2.8, 11.31], [4.87, 0.0, 11.51], [1.15, 0.0, 11.51], [3.01, 5.48, 11.7], [3.01, 1.45, 13.65], [4.87, 4.03, 13.84], [1.15, 4.03, 13.84], [0.0, 6.83, 14.04], [0.0, 2.45, 16.16], [3.01, 5.15, 16.16], [4.14, 8.05, 16.16], [1.89, 8.05, 16.16], [0.0, 6.83, 18.29], [4.87, 4.03, 18.49], [1.15, 4.03, 18.49], [3.01, 1.45, 18.68], [3.01, 5.48, 20.62], [4.87, 8.05, 20.81], [1.15, 8.05, 20.81], [0.0, 2.8, 21.01], [0.0, 6.48, 23.14], [3.01, 1.12, 23.14], [4.14, 4.03, 23.14], [1.89, 4.03, 23.14], [0.0, 2.8, 25.26], [4.87, 0.0, 25.46], [1.15, 0.0, 25.46], [3.01, 5.48, 25.65], [3.01, 1.45, 27.6], [4.87, 4.03, 27.79], [1.15, 4.03, 27.79], [0.0, 6.82, 28.05], [6.03, 2.39, 29.98], [3.02, 5.19, 30.13], [4.14, 0.02, 30.17], [1.89, 0.02, 30.17], [0.0, 6.72, 32.4], [4.93, 4.01, 32.19], [1.1, 4.01, 32.19], [3.01, 1.74, 32.48], [3.01, 13.89, 6.78], [4.91, 16.09, 6.97], [1.12, 16.08, 6.97], [0.0, 10.7, 7.06], [6.02, 14.52, 9.25], [3.01, 9.17, 9.17], [4.15, 12.08, 9.09], [1.88, 12.08, 9.09], [0.0, 10.86, 11.31], [4.87, 8.05, 11.51], [1.15, 8.05, 11.51], [3.01, 13.53, 11.7], [3.01, 9.51, 13.65], [4.87, 12.08, 13.84], [1.15, 12.08, 13.84], [0.0, 14.88, 14.04], [0.0, 10.51, 16.16], [3.01, 13.21, 16.16], [4.14, 16.11, 16.16], [1.89, 16.11, 16.16], [0.0, 14.88, 18.29], [4.87, 12.08, 18.49], [1.15, 12.08, 18.49], [3.01, 9.51, 18.68], [3.01, 13.53, 20.62], [4.87, 16.11, 20.81], [1.15, 16.11, 20.81], [0.0, 10.86, 21.01], [0.0, 14.54, 23.14], [3.01, 9.18, 23.14], [4.14, 12.08, 23.14], [1.89, 12.08, 23.14], [0.0, 10.86, 25.26], [4.87, 8.05, 25.46], [1.15, 8.05, 25.46], [3.01, 13.53, 25.65], [3.01, 9.51, 27.6], [4.87, 12.08, 27.79], [1.15, 12.08, 27.79], [6.03, 14.87, 28.02], [0.0, 10.45, 30.01], [3.01, 13.29, 30.06], [4.14, 8.08, 30.26], [1.89, 8.08, 30.26], [0.0, 14.94, 32.38], [4.94, 12.24, 32.12], [1.09, 12.23, 32.12], [3.02, 9.97, 32.56], [1.54, 2.01, 57.33], [3.04, 2.91, 55.73], [1.53, 2.01, 54.13], [3.05, 2.94, 51.07], [1.54, 2.04, 49.47], [3.05, 2.94, 47.87], [1.54, 2.04, 44.71], [3.05, 2.94, 43.11], [1.54, 2.04, 41.51], [3.05, 2.95, 38.38], [1.54, 2.05, 36.77], [3.05, 2.99, 35.17], [3.04, 4.7, 57.33], [4.55, 5.6, 55.73], [3.04, 4.69, 54.13], [4.56, 5.62, 51.07], [3.05, 4.72, 49.47], [4.56, 5.62, 47.87], [3.05, 4.73, 44.71], [4.55, 5.63, 43.11], [3.05, 4.73, 41.51], [4.56, 5.62, 38.4], [3.05, 4.75, 36.77], [4.56, 5.65, 35.17], [4.55, 2.01, 57.33], [0.03, 2.91, 55.73], [4.55, 2.01, 54.13], [0.04, 2.94, 51.07], [4.56, 2.04, 49.47], [0.04, 2.94, 47.87], [4.55, 2.04, 44.71], [0.03, 2.94, 43.11], [4.55, 2.04, 41.51], [0.03, 2.94, 38.38], [4.55, 2.05, 36.77], [0.03, 2.96, 35.15], [0.03, 4.7, 57.33], [1.53, 5.6, 55.73], [0.03, 4.69, 54.13], [1.55, 5.62, 51.07], [0.04, 4.72, 49.47], [1.54, 5.62, 47.87], [0.03, 4.73, 44.71], [1.54, 5.63, 43.11], [0.03, 4.73, 41.51], [1.54, 5.63, 38.4], [0.03, 4.73, 36.77], [1.54, 5.65, 35.17], [1.54, 7.38, 57.33], [3.04, 8.28, 55.73], [1.53, 7.38, 54.13], [3.05, 8.31, 51.07], [1.54, 7.41, 49.47], [3.05, 8.31, 47.87], [1.54, 7.41, 44.71], [3.05, 8.31, 43.11], [1.54, 7.41, 41.51], [3.05, 8.32, 38.41], [1.54, 7.42, 36.81], [3.05, 8.31, 35.2], [3.04, 10.07, 57.33], [4.55, 10.97, 55.73], [3.04, 10.06, 54.13], [4.56, 10.99, 51.07], [3.05, 10.09, 49.47], [4.56, 10.99, 47.87], [3.05, 10.1, 44.71], [4.55, 11.0, 43.11], [3.05, 10.1, 41.51], [4.55, 11.03, 38.41], [3.05, 10.11, 36.81], [4.56, 11.0, 35.18], [4.55, 7.38, 57.33], [0.03, 8.28, 55.73], [4.55, 7.38, 54.13], [0.04, 8.31, 51.07], [4.56, 7.41, 49.47], [0.04, 8.31, 47.87], [4.55, 7.41, 44.71], [0.03, 8.31, 43.11], [4.55, 7.41, 41.51], [0.03, 8.32, 38.42], [4.56, 7.42, 36.81], [0.03, 8.33, 35.2], [0.03, 10.07, 57.33], [1.53, 10.97, 55.73], [0.03, 10.06, 54.13], [1.55, 10.99, 51.07], [0.04, 10.09, 49.47], [1.54, 10.99, 47.87], [0.03, 10.1, 44.71], [1.54, 11.0, 43.11], [0.03, 10.1, 41.51], [1.54, 11.03, 38.41], [0.03, 10.11, 36.82], [1.54, 11.0, 35.18], [1.54, 12.75, 57.33], [3.04, 13.65, 55.73], [1.53, 12.75, 54.13], [3.05, 13.68, 51.07], [1.54, 12.78, 49.47], [3.05, 13.68, 47.87], [1.54, 12.78, 44.71], [3.05, 13.68, 43.11], [1.54, 12.78, 41.51], [3.05, 13.71, 38.37], [1.55, 12.78, 36.77], [3.05, 13.67, 35.13], [3.04, 15.44, 57.33], [4.55, 0.23, 55.73], [3.04, 15.43, 54.13], [4.56, 0.25, 51.07], [3.05, 15.46, 49.47], [4.56, 0.25, 47.87], [3.05, 15.47, 44.71], [4.55, 0.26, 43.11], [3.05, 15.46, 41.51], [4.55, 0.26, 38.35], [3.05, 15.46, 36.74], [4.55, 0.28, 35.12], [4.55, 12.75, 57.33], [0.03, 13.65, 55.73], [4.55, 12.75, 54.13], [0.04, 13.68, 51.07], [4.56, 12.78, 49.47], [0.04, 13.68, 47.87], [4.55, 12.78, 44.71], [0.03, 13.68, 43.11], [4.55, 12.78, 41.51], [0.03, 13.71, 38.36], [4.54, 12.78, 36.77], [0.03, 13.67, 35.17], [0.03, 15.44, 57.33], [1.53, 0.23, 55.73], [0.03, 15.43, 54.13], [1.55, 0.25, 51.07], [0.04, 15.46, 49.47], [1.54, 0.25, 47.87], [0.03, 15.47, 44.71], [1.54, 0.26, 43.11], [0.03, 15.46, 41.51], [1.54, 0.26, 38.35], [0.03, 15.48, 36.74], [1.54, 0.28, 35.12]], "largest_force_eV_per_A": 0.017}, "notes_on_the_results": {"warnings": ["The slab of SrP carries a field, by which its levels are put 0.19 eV higher at the interface than in its middle. The values are less sure for that.", "Alone, the slab of SrP has states deep in its gap, as a face that isn't fully reconstructed does. Its bare levels, the dipole and the work may therefore be far from a real surface's, and so may the line-up where the crystals hardly bond.", "The joined cell has next to no gap in r²SCAN, so the offsets depend on how the states there are filled."]}, "run_times": ["structure search with the learned potential PET-MAD and D3 (240 atoms): 437 s on 16 vCPUs (AMD EPYC).", "r²SCAN+rVV10 potentials and edges of a bulk crystal in our DFT code, 2 runs (6 to 12 atoms): 7 s each on 16 vCPUs (AMD EPYC).", "HSE06 band edges of a bulk crystal in our DFT code, 2 runs (6 to 12 atoms): 10 to 15 s each on 16 vCPUs (AMD EPYC).", "r²SCAN+rVV10 relaxation of a slab in our DFT code (240 atoms): 1,223 s on 60 vCPUs (Intel Xeon).", "r²SCAN+rVV10 single point of a slab in our DFT code (240 atoms): 375 s on 60 vCPUs (Intel Xeon).", "r²SCAN+rVV10 relaxation of a slab in our DFT code, 2 runs (96 to 144 atoms): 126 to 248 s each on 16 vCPUs (AMD EPYC, Intel Xeon).", "r²SCAN+rVV10 single point of a slab in our DFT code, 2 runs (96 to 144 atoms): 91 to 109 s each on 16 vCPUs (AMD EPYC)."]}